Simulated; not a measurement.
{"material": "Fd-3m C(110) on F-43m TiNiSn(110)", "family": "junctions of semiconductors and insulators", "design": {"substrate": "TiNiSn", "film": "C", "fit": 1}, "method": "One abrupt interface between two stoichiometric slabs in vacuum, at 0 K, with the film strained to the substrate. Indices are on the axes of each space group's standard setting. Each crystal was relaxed beforehand in r²SCAN+rVV10 in VASP. The learned potential PET-MAD ranked its faces and endings, and with D3 chose the arrangement, and but for magnetic metals and some other magnets set the film's thinning and inner displacements and each slab's far face, which DFT holds as they are. r²SCAN+rVV10 in our DFT code (PAW, 480 eV, dipole correction) relaxed up to 6 Å on each side of the interface, and the same atoms of each slab alone, for up to three pairs of endings. The values are those of the pair with the highest work of separation less the cost of its two cuts, which is the potential's less what the bare slabs gain in DFT. A bare slab of diamond, Si, Ge or SiC is then run again, as a single point, from alternating spins on its atoms that lack a fourth neighbour. If that lowers it by over 0.02 J/m², the joined cell is run from the same start. Where the other side then takes up moments, its bare slab is run from those. A cell that spin lowers by over 0.005 J/m², and leaves with a force of over 0.3 eV/Å, is relaxed again with it, and each cell's lowest state counts. That is done for the first pair of endings, and for any other that trails it by less than the first's bare slabs gain plus 0.15 J/m², and their ranking then counts each joined cell's gain too. Band edges are those of the unstrained bulk crystals in HSE06, plus any spin–orbit shift, lined up by the atoms' potentials in each slab's middle, and followed to the interface along any field there. The spin–orbit shifts of TiNiSn are from r²SCAN in VASP.", "check_against_measurements": {"summary": "The valence offsets were compared with published measurements on 103 pairs, whatever face was measured, and the conduction offsets on 40, many of them derived from measured gaps. They were 0.91 and 0.93 eV off (root mean square). Half of the valence offsets were within 0.38 eV, but 19 missed by over 1 eV, and the worst by 3.9 eV. Sorted afterwards, those with a face that is said to be made neutral by a partly filled plane, or with a warning of a field, did no better than predicting no change, and those with a gap of over 6 eV were about 1.2 eV off. The work and the dipole are unchecked. About a fifth of the library was added after this comparison: most of its magnets, ordered alloys and semimetals, every crystal of over 24 atoms, and those with Pr, Nd or a noble gas.", "properties": {"valence offset": {"bar": "missed, with a mean error in a change of 0.92 eV, against a bar of 0.35 and 1.76 for predicting no change", "least_change_taken_as_resolved": "0.95 eV"}, "conduction offset": {"bar": "missed, with a mean error in a change of 0.70 eV, against a bar of 0.35 and 1.42 for predicting no change", "least_change_taken_as_resolved": "0.95 eV"}}}, "known_limit": "Our DFT code often warns that a k-mesh, which is shifted off Γ, lacks the crystal's symmetry. For 107 bulk crystals with that warning, the HSE06 gaps were within 0.1 eV of VASP's. Its effect on the slabs is untested.", "warnings": ["Nothing tests how far the two crystals would react in time, or whether this interface could be grown. Other faces, endings or oxygen contents can give very different values."], "caution": "Some of these results are doubtful; see the notes after them.", "substrate": {"formula": "TiNiSn", "space_group": "F-43m", "lattice_lengths_A": [5.893, 5.893, 5.893], "face": "(110)", "cells_in_the_ending": 1, "outer_planes_before_relaxing": "TiNiSn, TiNiSn at 2.1 Å", "on_the_relaxed_bare_face": "each element's outermost atom lies at a depth of 0.0 Å for Sn, 0.3 Å for Ti and 0.3 Å for Ni", "hse06_gap_eV": 0.6, "r2scan_rvv10_gap_without_spin_orbit_coupling_eV": 0.54, "spin_orbit_coupling_included": true, "bare_ionisation_energy_eV": 4.87, "bare_electron_affinity_eV": 4.27}, "film": {"formula": "C", "space_group": "Fd-3m", "lattice_lengths_A": [3.559, 3.559, 3.559], "face": "(110)", "cells_in_the_ending": 1, "outer_planes_before_relaxing": "C₂, C₂ at 1.3 Å, C₂ at 2.5 Å", "note": "The lattice lengths are the unstrained crystal's, and the bare levels the strained film's.", "hse06_gap_eV": 5.3, "r2scan_rvv10_gap_without_spin_orbit_coupling_eV": 4.34, "spin_orbit_coupling_included": false, "bare_ionisation_energy_eV": 6.29, "bare_electron_affinity_eV": 0.99}, "fit": "3 cells of C(110) on 1 of TiNiSn(110), with [1-1-2] along [1-10], in 24.6 Å² and 105 atoms; the film is strained by −4.4% and −4.4% in the plane and +0.5% along its normal", "values": {"valence_offset_eV": -0.01, "conduction_offset_eV": 4.7, "work_of_separation_J_per_m2": 4.47, "shortest_distance_across_A": 2.05, "interface_dipole_eV": 1.41, "alignment": "between types I and II, as the two valence edges are nearly level"}, "standard_errors": {}, "definitions": {"valence_offset_eV": "The film's valence edge less the substrate's.", "conduction_offset_eV": "The film's conduction edge less the substrate's.", "work_of_separation_J_per_m2": "The energy to part the interface into two relaxed slabs, with the film still strained.", "shortest_distance_across_A": "The shortest distance between an atom of the substrate and one of the film.", "interface_dipole_eV": "How far joining raises the film's levels against the substrate's, from where a common vacuum level puts them."}, "search": ["the learned potential PET-MAD, with D3's dispersion, relaxed 32 placings, and has a work of separation of 4.81 J/m² for this one", "TiNiSn ends, before relaxing and in one cell of its face, in TiNiSn, TiNiSn at 2.1 Å", "C ends, before relaxing and in one cell of its face, in C₂, C₂ at 1.3 Å, C₂ at 2.5 Å", "the far face of C, away from the interface, is capped with hydrogen, which the count of atoms includes"], "other_endings": [], "bonding": "shortest distance across 2.05 Å (C–Ni, the film's atom first); contacts within 1.17 times their covalent radii and 0.7 Å of both atoms' shortest: C–Ni 12.2 per nm² at 2.05–2.18 Å, C–Ti 16.3 per nm² at 2.08–2.42 Å, C–Sn 4.1 per nm² at 2.14 Å", "structure": {"cell_A": [[4.167, 0.0, 0.0], [0.0, 5.893, 0.0], [0.0, 0.0, 50.4]], "symbols": "Ti Ni Sn Ti Ni Sn Ti Ni Sn Ti Ni Sn Ti Ni Sn Ti Ni Sn Ti Ni Sn Ti Ni Sn Ti Ni Sn Ti Ni Sn Ti Ni Sn C C C C C C C C C C C C C C C C C C C C C C H H C C C C C C C C C C C C C C C C C C C C C C H H C C C C C C C C C C C C C C C C C C C C C C H H", "substrate_atoms": 33, "positions_from_the_learned_potential_A": [[0.0, 5.79, 7.37], [2.08, 4.35, 7.35], [0.0, 2.87, 7.08], [2.09, 2.94, 9.27], [0.0, 1.46, 9.3], [2.08, 0.01, 9.34], [0.0, 0.0, 11.4], [2.08, 4.42, 11.4], [4.17, 2.95, 11.38], [2.08, 2.95, 13.46], [0.0, 1.47, 13.46], [2.08, 0.0, 13.46], [0.0, 0.0, 15.55], [2.08, 4.42, 15.55], [0.0, 2.95, 15.55], [2.08, 2.95, 17.63], [0.0, 1.47, 17.63], [2.08, 0.0, 17.63], [0.0, 0.0, 19.71], [2.08, 4.42, 19.71], [0.0, 2.95, 19.71], [2.08, 2.95, 21.8], [0.0, 1.47, 21.8], [2.08, 0.0, 21.8], [4.15, 0.02, 23.89], [2.09, 4.44, 23.9], [0.01, 2.97, 23.83], [2.13, 2.91, 25.85], [4.14, 1.45, 25.89], [2.01, 5.84, 26.06], [3.91, 0.36, 28.19], [2.14, 4.45, 28.34], [0.14, 3.14, 27.74], [2.33, 1.4, 42.42], [0.95, 0.91, 42.42], [0.25, 1.4, 41.17], [0.25, 2.87, 41.17], [2.34, 1.4, 39.91], [0.94, 0.91, 39.91], [0.25, 1.4, 38.65], [0.25, 2.87, 38.65], [2.34, 1.4, 37.38], [0.94, 0.91, 37.38], [0.25, 1.4, 36.12], [0.25, 2.87, 36.12], [2.34, 1.4, 34.85], [0.94, 0.91, 34.85], [0.25, 1.4, 33.59], [0.25, 2.87, 33.59], [2.34, 1.4, 32.32], [0.94, 0.91, 32.32], [0.26, 1.39, 31.04], [0.26, 2.86, 31.06], [2.36, 1.4, 29.69], [0.97, 0.9, 29.77], [2.83, 1.05, 43.32], [0.45, 1.26, 43.32], [3.72, 3.37, 42.42], [2.34, 2.87, 42.42], [1.64, 3.36, 41.17], [1.64, 4.84, 41.17], [3.73, 3.36, 39.91], [2.33, 2.87, 39.91], [1.64, 3.36, 38.65], [1.64, 4.84, 38.65], [3.73, 3.36, 37.38], [2.33, 2.87, 37.38], [1.64, 3.36, 36.12], [1.64, 4.84, 36.12], [3.73, 3.36, 34.85], [2.33, 2.87, 34.85], [1.64, 3.36, 33.59], [1.64, 4.84, 33.59], [3.73, 3.36, 32.32], [2.33, 2.87, 32.33], [1.64, 3.36, 31.05], [1.63, 4.83, 31.06], [3.71, 3.37, 29.84], [2.37, 2.86, 29.82], [0.06, 3.01, 43.32], [1.84, 3.22, 43.32], [0.94, 5.33, 42.42], [3.73, 4.83, 42.42], [3.03, 5.32, 41.17], [3.03, 0.91, 41.17], [0.95, 5.32, 39.91], [3.72, 4.84, 39.91], [3.03, 5.32, 38.65], [3.02, 0.91, 38.65], [0.95, 5.32, 37.38], [3.72, 4.84, 37.38], [3.03, 5.32, 36.12], [3.02, 0.91, 36.12], [0.95, 5.32, 34.85], [3.72, 4.84, 34.85], [3.03, 5.32, 33.59], [3.02, 0.91, 33.59], [0.94, 5.33, 32.32], [3.71, 4.84, 32.33], [3.02, 5.34, 31.06], [3.03, 0.92, 31.04], [0.95, 5.32, 29.77], [3.7, 4.82, 29.82], [1.44, 4.98, 43.32], [3.23, 5.19, 43.32]], "relaxed_positions_A": [[0.0, 5.79, 7.37], [2.08, 4.35, 7.35], [0.0, 2.87, 7.08], [2.09, 2.94, 9.27], [0.0, 1.46, 9.3], [2.08, 0.01, 9.34], [0.0, 0.0, 11.4], [2.08, 4.42, 11.4], [4.17, 2.95, 11.38], [2.08, 2.95, 13.46], [0.0, 1.47, 13.46], [2.08, 0.0, 13.46], [0.0, 0.0, 15.55], [2.08, 4.42, 15.55], [0.0, 2.95, 15.55], [2.08, 2.95, 17.63], [0.0, 1.47, 17.63], [2.08, 0.0, 17.63], [0.0, 0.0, 19.71], [2.08, 4.42, 19.71], [0.0, 2.95, 19.71], [2.08, 2.95, 21.8], [0.0, 1.47, 21.8], [2.08, 0.0, 21.8], [4.16, 0.02, 23.9], [2.09, 4.44, 23.9], [0.01, 2.97, 23.84], [2.13, 2.89, 25.87], [4.14, 1.48, 25.9], [2.02, 5.84, 26.06], [3.91, 0.31, 28.18], [2.13, 4.43, 28.32], [0.17, 3.07, 27.82], [2.31, 1.39, 42.42], [0.93, 0.89, 42.42], [0.23, 1.38, 41.17], [0.23, 2.86, 41.17], [2.32, 1.38, 39.91], [0.92, 0.89, 39.91], [0.23, 1.38, 38.65], [0.23, 2.86, 38.65], [2.31, 1.38, 37.38], [0.92, 0.89, 37.38], [0.23, 1.38, 36.12], [0.23, 2.86, 36.12], [2.31, 1.38, 34.85], [0.92, 0.89, 34.85], [0.23, 1.38, 33.59], [0.23, 2.86, 33.59], [2.32, 1.38, 32.31], [0.92, 0.89, 32.32], [0.24, 1.37, 31.03], [0.24, 2.84, 31.06], [2.34, 1.38, 29.68], [0.96, 0.87, 29.77], [2.81, 1.03, 43.32], [0.43, 1.24, 43.32], [3.7, 3.35, 42.42], [2.32, 2.85, 42.42], [1.62, 3.35, 41.17], [1.62, 4.82, 41.17], [3.71, 3.34, 39.91], [2.31, 2.86, 39.91], [1.62, 3.35, 38.65], [1.61, 4.82, 38.65], [3.7, 3.35, 37.38], [2.31, 2.86, 37.38], [1.62, 3.35, 36.12], [1.61, 4.82, 36.12], [3.7, 3.35, 34.85], [2.31, 2.86, 34.85], [1.62, 3.35, 33.59], [1.61, 4.82, 33.59], [3.71, 3.34, 32.32], [2.31, 2.86, 32.32], [1.62, 3.34, 31.04], [1.6, 4.81, 31.05], [3.69, 3.34, 29.85], [2.34, 2.85, 29.8], [0.03, 3.0, 43.32], [1.82, 3.21, 43.32], [0.92, 5.31, 42.42], [3.71, 4.82, 42.42], [3.01, 5.31, 41.17], [3.0, 0.89, 41.17], [0.93, 5.31, 39.91], [3.7, 4.82, 39.91], [3.01, 5.31, 38.65], [3.0, 0.89, 38.65], [0.93, 5.31, 37.38], [3.7, 4.82, 37.38], [3.01, 5.31, 36.12], [3.0, 0.89, 36.12], [0.93, 5.31, 34.85], [3.7, 4.82, 34.85], [3.01, 5.31, 33.59], [3.0, 0.89, 33.59], [0.92, 5.31, 32.32], [3.69, 4.83, 32.32], [2.99, 5.32, 31.05], [3.01, 0.9, 31.03], [0.92, 5.29, 29.74], [3.65, 4.79, 29.81], [1.42, 4.96, 43.32], [3.21, 5.17, 43.32]], "largest_force_eV_per_A": 0.158}, "spins_of_the_dangling_bonds": ["TiNiSn takes up moments at its far face, away from the interface, once the joined cell has spin, so its bare slab was run from those too, and the joined cell's gain includes theirs", "TiNiSn's joining face magnetises too when it's bare, and its bare levels are those of that state", "spin lowers TiNiSn's bare slab by next to nothing, over both of its faces", "from a start with alternating spins, and in our DFT code's spheres, the 6 atoms with dangling bonds on C's joining face keep 0.26 µB, of both signs, when it's bare, and next to none in the joined cell", "spin on the dangling bonds of its joining face lowers C's bare slab by 0.60 J/m², once it's relaxed again", "starting the dangling bonds with spin lowers the joined cell by next to nothing"], "notes_on_the_results": {"warnings": ["The joined cell's net moment isn't a whole number, so some of its states are partly filled in r²SCAN, and the offsets depend on how.", "The slab of TiNiSn carries a field, by which its levels are put 0.18 eV lower at the interface than in its middle. The values are less sure for that.", "Alone, the slab of TiNiSn has states deep in its gap, as a face that isn't fully reconstructed does. Its bare levels, the dipole and the work may therefore be far from a real surface's, and so may the line-up where the crystals hardly bond.", "Alone, the slab of C has states deep in its gap, as a face that isn't fully reconstructed does. Its bare levels, the dipole and the work may therefore be far from a real surface's, and so may the line-up where the crystals hardly bond.", "The dangling bonds' spins were started only in the collinear ways that the method names, on structures that were found without them. r²SCAN often favours magnetism too much, and the real face may have none."]}, "run_times": ["structure search with the learned potential PET-MAD and D3 (105 atoms): 225 s on 16 vCPUs (AMD EPYC).", "r²SCAN+rVV10 potentials and edges of a bulk crystal in our DFT code, 2 runs (2 to 3 atoms): 7 s each on 16 vCPUs (AMD EPYC).", "HSE06 band edges of a bulk crystal in our DFT code, 2 runs (2 to 3 atoms): 4 to 9 s each on 16 vCPUs (AMD EPYC, Intel Xeon).", "r²SCAN+rVV10 relaxation of a slab in our DFT code, 3 runs (33 to 105 atoms): 59 to 432 s each on 16 vCPUs (AMD EPYC, Intel Xeon).", "r²SCAN+rVV10 single point of a slab in our DFT code, 3 runs (33 to 105 atoms): 22 to 118 s each on 16 vCPUs (AMD EPYC, Intel Xeon).", "r²SCAN+rVV10 single point of a slab, from further starts of its spins, in our DFT code, 4 runs (33 to 105 atoms): 33 to 437 s each on 16 vCPUs (AMD EPYC, Intel Xeon).", "r²SCAN+rVV10 relaxation of a slab, from further starts of its spins, in our DFT code (72 atoms): 633 s on 16 vCPUs (Intel Xeon).", "HSE06 band edges of TiNiSn, at listed points and over the zone, in our DFT code (3 atoms): 10 s on 16 vCPUs (AMD EPYC).", "HSE06 band edges of C, at listed points and over the zone, in our DFT code (2 atoms): 6 s on 16 vCPUs (AMD EPYC)."]}